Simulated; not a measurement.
{"formula": "Fr3BiF8", "space_group": "P6_3mc", "property": "Bader charges", "method": {"name": "r²SCAN, with Bader's analysis of the density", "program": "our DFT code", "known_error": "In our tests on over 100 crystals, our DFT code's and VASP's mean charges of an element differed by 0.01 e in the median, and by about 0.3 e at most, in perchlorates, where our DFT code's match a calculation with all the electrons."}, "notes": ["Sites are numbered by element in the order of the structure's list, and are given only where an element's atoms differ by 0.05 e or more.", "A Bader charge is not an oxidation state: in a salt it's usually smaller, and in an alloy it also counts how the atoms share the space.", "Our own script averages the atoms' charges, and gives any maximum of the density on a bond between two like atoms of a non-metal or metalloid to those atoms.", "The values leave out spin–orbit coupling.", "The remaining notes are on the crystal's structure and ground state.", "Nearly all the compounds of Fr from which the hull is built are copies of like elements' compounds, so a missing competing phase is likelier than usual.", "The gap of a halide in r²SCAN is typically 25 to 35% too narrow, by our tests."], "values": {"mean_charges_e": {"Fr": 0.95, "Bi": 3.0, "F": -0.73}, "charges_of_unlike_sites_e": {"F1": -0.89, "F2": -0.7, "F3": -0.71, "F4": -0.7}, "mean_basin_volumes_Å3": {"Fr": 39.8, "Bi": 11.6, "F": 16.7}}, "structure": {"cell": {"a": 9.224, "c": 7.184}, "sites": [["Fr", "6c", 0.1582, 0.8418, 0], ["Bi", "2b", "1/3", "2/3", 0.4965], ["F", "2a", 0, 0, 0.2538], ["F", "2b", "1/3", "2/3", 0.7856], ["F", "6c", 0.2091, 0.7909, 0.574], ["F", "6c", 0.4326, 0.5674, 0.3134]], "relaxed_in": "r²SCAN", "starting_structure": "a guess, made by putting other elements into another crystal's structure, with its cell estimated from like compounds, by learned potentials and a fit to DFT's volumes"}, "ground_state": {"method": "r²SCAN", "program": "our DFT code", "energy_above_hull_meV_per_atom": 0, "magnetic_order": "none"}, "run_times": {"this_property": ["Our DFT code, r²SCAN single point with Bader charges (24 atoms, 96 k-points): 2.4 min on 4 vCPUs (Intel Xeon)."]}}